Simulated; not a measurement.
{"formula": "Sr6Al7O16F", "space_group": "I-42d", "property": "orbital make-up of the electronic states", "method": {"name": "r²SCAN, with Löwdin's projections of the states", "program": "our DFT code", "known_error": "In our tests on 61 crystals, our DFT code and VASP agreed within 0.05 eV on a centre and 1 point on a share nine times in ten, but another choice of orbitals often changes a share by 10 to 60% of itself, and typically moves a centre by 0.1 eV, or by 0.3 for an early metal's d and 0.7 for a metal's p."}, "notes": ["Our DFT code projects the states on free atoms' orbitals, made orthogonal by Löwdin's method, and our own script averages over energy, so counts and shares are approximate.", "A shell's centre is the mean energy of the middle 80% of its filled states, over all its element's atoms, and its marks are the means around their 10% and 90% points. Its count includes its share of the bonds, so a formally empty shell has one too.", "What a shell has below the lowest energy that is counted, as in the 2s bands of N, O and F, is left out, so its count can be short.", "Energies are from the valence-band top, and states are counted down to −12 eV. A shell may have gaps between its marks, so its centre is a mean and needn't be a level. Weight in a distant band can pull a mark far out, and the centre too.", "The shares of the highest filled and the lowest empty state are means over any states that are degenerate with them. Those within 0.3 eV can differ, since a flatter band nearby can outweigh that state.", "The empty d shell of Sr is projected on for the shares, and not for the counts.", "The d shell of Sr is wide enough to take in part of the neighbours' states, so its weight in the filled states can be too high.", "The remaining notes are on the crystal's structure and ground state.", "The gap in r²SCAN is typically 20 to 30% too narrow, by our tests."], "caution": "Some of these results are doubtful; see the notes after them.", "values": {"filled_shells": {"Al 3p": {"electrons_per_atom": 0.7, "centre_eV": -2.65, "lower_mark_eV": -4.0, "upper_mark_eV": -1.2}, "O 2p": {"electrons_per_atom": 5.3, "centre_eV": -1.63, "lower_mark_eV": -3.9, "upper_mark_eV": -0.3}, "F 2p": {"electrons_per_atom": 5.8, "centre_eV": -1.53, "lower_mark_eV": -2.1, "upper_mark_eV": -1.0}}, "shares_within_0.3_eV_of_the_valence_band_top_percent": {"O 2p": 93, "Sr 4d": 3, "Al 3p": 1, "F 2p": 1, "the rest": 3}, "shares_within_0.3_eV_of_the_conduction_band_bottom_percent": {"Sr 4d": 15, "O 2p": 5, "Al 3p": 4, "the rest": 76}, "shares_of_the_highest_filled_state_percent": {"O 2p": 94, "Sr 4d": 2, "Al 3p": 1, "the rest": 3}, "shares_of_the_lowest_empty_state_percent": {"Sr 4d": 13, "O 2p": 3, "Al 3p": 2, "the rest": 81}}, "structure": {"cell": {"a": 12.376, "c": 12.187}, "sites": [["Sr", "8c", 0, 0, 0.2993], ["Sr", "8d", 0.1057, 0.25, 0.125], ["Sr", "8d", 0.6403, 0.25, 0.125], ["Al", "4a", 0, 0, 0], ["Al", "8d", 0.3731, 0.25, 0.125], ["Al", "16e", 0.0163, 0.7301, 0.392], ["O", "16e", 0.0378, 0.2021, 0.7262], ["O", "16e", 0.048, 0.6021, 0.3373], ["O", "16e", 0.0669, 0.1907, 0.3119], ["O", "16e", 0.1474, 0.7153, 0.8309], ["F", "4b", 0, 0, 0.5]], "relaxed_in": "r²SCAN", "starting_structure": "a guess, made by putting other elements into another crystal's structure, and relaxing or resizing it with learned potentials"}, "ground_state": {"method": "r²SCAN", "program": "our DFT code", "energy_above_hull_meV_per_atom": 1, "magnetic_order": "none"}, "notes_on_the_results": {"notes": ["The rest of the states lies in shells that aren't named, such as most elements' outer s, or in no orbital, as between the atoms. At the conduction-band bottom it is so large that the named shells are a poor description. Most metals' empty p shells aren't projected on, so their neighbours' counts and shares take in part of that weight."]}, "run_times": {"this_property": ["Our DFT code, r²SCAN single point with density of states, 2 runs (60 atoms, 3×3×3 k-mesh, 7×7×7 k-mesh for the density of states): 4.7 to 4.9 min each on 16 vCPUs (AMD EPYC).", "Of these, the runs added for the analysis of the shells (methods run: r²SCAN) used 79 vCPU-minutes.", "Of these, the runs added for the analysis of the band edges (methods run: r²SCAN) used 75 vCPU-minutes.", "A calculation may also rest on runs that weren't added for it."]}}